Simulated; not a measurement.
{"series": "Single impacts of an atom at 25 eV on bare amorphous Al₂O₃, along the normal, aimed at a point 0.1 Å from the highest Al atom", "what_changes": "the projectile", "about": "These values are gathered from the members' own records, and the series may have further members that aren't given here. A pair of members is compared in the methods that have both. The methods disagree on it if two put it in opposite orders, each by more than any stated margin, and it's otherwise too close to tell if one is within that margin. Signs are counted likewise. A percentage is null where the mean size is within the margin. Agreement between methods doesn't show that they're right.", "quantities": [{"quantity": "the share of its energy that the projectile takes away, in %", "methods_and_checks": ["Each value is from one trajectory of a neutral atom into a slab at rest, by Born–Oppenheimer dynamics in VASP in the functional that is named. It hasn't been checked against measurements. The periodic cells are small, which can change what leaves and the damage. Such cells were tested against much larger ones with Ar, on a learned potential. Where either cell lost an atom off its top, both lost as many in about 70%. The counts of broken bonds differed by 28% of their mean. Bonds are judged by distance."], "members": [{"member": "H", "note": "In r²SCAN: The H is reflected, and keeps 21.91 eV (87.6% of its energy). Nothing else leaves within 88 fs. No bond is left broken or new.", "r²SCAN": 87.6}, {"member": "Ar", "note": "In r²SCAN: The Ar is reflected, and keeps 1.33 eV (5.3% of its energy). Nothing else leaves within 195 fs. Once relaxed, atoms of the slab that have moved by over 1 Å: none. The furthest move is 0.92 Å. Bonds between its remaining atoms that are broken: 1 Al–O. New ones: 3 Al–O (1.84 to 1.96 Å).", "r²SCAN": 5.3}]}, {"quantity": "the projectile's greatest depth beneath the host's highest atom, in Å", "methods_and_checks": ["Each value is from one trajectory of a neutral atom into a slab at rest, by Born–Oppenheimer dynamics in VASP in the functional that is named. It hasn't been checked against measurements."], "members": [{"member": "H", "r²SCAN": -0.17}, {"member": "Ar", "r²SCAN": -0.66}]}, {"quantity": "the greatest kinetic energy of any of the slab's atoms, in eV", "methods_and_checks": ["Each value is from one trajectory of a neutral atom into a slab at rest, by Born–Oppenheimer dynamics in VASP in the functional that is named. It hasn't been checked against measurements."], "members": [{"member": "H", "r²SCAN": 3.0}, {"member": "Ar", "r²SCAN": 15.64}]}, {"quantity": "the potential energy at the step with the greatest force on the projectile, in eV", "methods_and_checks": ["Single points in VASP on structures from one r²SCAN trajectory for each member, counted from the slab at rest and the projectile far away. All the methods share those structures, and what an impact leaves is partly chance, so their agreement doesn't make a jump between members a trend. No such energy has been checked against a measurement."], "members": [{"member": "H", "r²SCAN": 23.83, "r²SCAN+rVV10": 23.81, "PBEsol": 23.62, "RPBE": 24.0}, {"member": "Ar", "r²SCAN": 13.21, "r²SCAN+rVV10": 13.08, "PBEsol": 12.79, "RPBE": 13.91}], "agreement": {"margin": 0.2, "all methods": {"on_each_member's_sign": {"agree": 2, "disagree": 0}, "on_each_pair's_order": {"agree": 1, "disagree": 0}}, "r²SCAN+rVV10 against r²SCAN": {"on_each_member's_sign": {"agree": 2, "disagree": 0}, "on_each_pair's_order": {"agree": 1, "disagree": 0}, "mean_difference": -0.075, "mean_absolute_difference_as_percent_of_the_mean_size": 0.4, "mean_absolute_difference_in_changes_between_members_as_percent_of_their_mean_size": 1.0}, "PBEsol against r²SCAN": {"on_each_member's_sign": {"agree": 2, "disagree": 0}, "on_each_pair's_order": {"agree": 1, "disagree": 0}, "mean_difference": -0.315, "mean_absolute_difference_as_percent_of_the_mean_size": 1.7, "mean_absolute_difference_in_changes_between_members_as_percent_of_their_mean_size": 2.0}, "RPBE against r²SCAN": {"on_each_member's_sign": {"agree": 2, "disagree": 0}, "on_each_pair's_order": {"agree": 1, "disagree": 0}, "mean_difference": 0.435, "mean_absolute_difference_as_percent_of_the_mean_size": 2.3, "mean_absolute_difference_in_changes_between_members_as_percent_of_their_mean_size": 5.0}}}]}